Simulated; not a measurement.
{"series": "The size of Ag on a site of Si in crystals with a gap, at the charge 0", "what_changes": "the host", "about": "These values are gathered from the members' own records, and the series may have further members that aren't given here. A pair of members is compared in the methods that have both. The methods disagree on it if two put it in opposite orders, each by more than any stated margin, and it's otherwise too close to tell if one is within that margin. Signs are counted likewise. A percentage is null where the mean size is within the margin. Agreement between methods doesn't show that they're right.", "quantities": [{"quantity": "the relaxation volume, in Å³", "methods_and_checks": ["Plane-wave PAW DFT, from supercells' stresses, with each method on its own lattice. Against measurements, and as a share of their mean size, HSE06 missed the volumes of 12 dopants in Si, Ge, GaAs and diamond by 20% on average, the pressure shifts of 16 levels in Si, Ge, GaAs and InP by 19%, and the traceless dipoles of 6 defects in Si and diamond by 26%, with every clear sign right. Most of those levels' shifts are largely the band's own. No other host was checked, and so no oxide or nitride."], "members": [{"member": "3C-SiC", "HSE06": 8.6, "DD-r²SCAN": 8.7, "r²SCAN": 8.6}, {"member": "4H-SiC", "HSE06": 8.7, "DD-r²SCAN": 8.9, "r²SCAN": 8.8}, {"member": "SiGe ordered as zinc blende", "note": "The search's lowest state in HSE06 had three unpaired electrons. A distorted one with a single unpaired electron was chosen by hand instead, as the likelier real state, so it needn't be HSE06's lowest.", "HSE06": 7.7, "DD-r²SCAN": 7.1, "r²SCAN": 7.0}, {"member": "silicon", "note": "The search's lowest state in HSE06 had three unpaired electrons. A distorted one with a single unpaired electron was chosen by hand instead, as the likelier real state, so it needn't be HSE06's lowest.", "HSE06": 5.7, "DD-r²SCAN": 5.1, "r²SCAN": 4.9}, {"member": "α-quartz", "note": "This volume may depend on the supercell."}]}]}